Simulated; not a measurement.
{"formula": "Ba6N3IBr2", "space_group": "P-3m1", "property": "Bader charges", "method": {"name": "r²SCAN+rVV10, with Bader's analysis of the density", "program": "our DFT code", "known_error": "In our tests on over 100 crystals, our DFT code's and VASP's mean charges of an element differed by 0.01 e in the median, and by about 0.3 e at most, in perchlorates, where our DFT code's match a calculation with all the electrons."}, "notes": ["A Bader charge is not an oxidation state: in a salt it's usually smaller, and in an alloy it also counts how the atoms share the space.", "Our own script averages the atoms' charges, and gives any maximum of the density on a bond between two like atoms of a non-metal or metalloid to those atoms.", "The values leave out spin–orbit coupling.", "The remaining notes are on the crystal's structure and ground state.", "The gap in r²SCAN+rVV10 is typically 20 to 30% too narrow, by our tests."], "values": {"mean_charges_e": {"Ba": 1.34, "N": -1.86, "I": -0.79, "Br": -0.82}, "mean_basin_volumes_Å3": {"Ba": 27.8, "N": 22.0, "I": 45.6, "Br": 38.5}}, "structure": {"cell": {"a": 4.133, "c": 24.019}, "sites": [["Ba", "2c", 0, 0, 0.2658], ["Ba", "2d", "1/3", "2/3", 0.0606], ["Ba", "2d", "1/3", "2/3", 0.6131], ["N", "1a", 0, 0, 0], ["N", "2d", "1/3", "2/3", 0.3263], ["I", "1b", 0, 0, 0.5], ["Br", "2d", "1/3", "2/3", 0.8368]], "relaxed_in": "r²SCAN+rVV10", "starting_structure": "a guess, made by putting other elements into another crystal's structure, and relaxing or resizing it with learned potentials"}, "ground_state": {"method": "r²SCAN+rVV10", "program": "our DFT code", "energy_above_hull_meV_per_atom": 1, "magnetic_order": "none"}, "run_times": {"this_property": ["Our DFT code, r²SCAN+rVV10 single point with Bader charges (12 atoms, 144 k-points): 49 s on 4 vCPUs (Intel Xeon)."]}}